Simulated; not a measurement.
{"reaction": "TiF4 + Al(N(CH3)2)3 → Ti(N(CH3)2)F3 + Al(N(CH3)2)2F", "what": "Exchange of ligands in the gas: F on Ti changes places with N(CH3)2 on the Al of Al(N(CH3)2)3.", "about": "One reaction of two uncharged molecules in the gas. The first is a precursor for atomic layer or chemical vapour deposition, a fragment of one or the product of its earlier exchanges, and the other a co-reactant, etchant, by-product or radical that it may meet. Such reactions run where doses overlap, and are only analogues of those on a surface. The reaction was listed by rule, so the same pair may react faster in another way, and its molecules may never have been made. Each is taken as a monomer, though some, such as BH3 and many of Al's, dimerise. Formulas show which atoms are joined, and no multiple bonds.", "method": {"program": "PySCF 2.15.1, in Gaussian basis sets with density fitting. Elements beyond Kr have scalar-relativistic core potentials, and lighter ones no relativity.", "search": "The learned potential OrbMol-v2 searched each molecule's shapes, conformers and spins. It sought the path from random guesses with the bonds half made, and by drawing the free molecules together, and followed each saddle down on both sides. Isomers of one complex are taken to interconvert freely.", "structures": "The lowest few forms of each molecule and the lowest path's saddles were relaxed in ωB97X-D3(BJ), in def2-TZVP with def2-SVP on C and H. So were that path's intermediates, and the reactants' complex and the deepest one where the potential binds them by over 34 kJ/mol, in one whole spin. That functional also gave the harmonic vibrations (by finite differences), the dipoles, the Mayer bond orders and the Hirshfeld charges, whose free atoms are spherical, spin-restricted Hartree–Fock ones.", "energies": "Single points on those structures in def2-TZVPD, with no counterpoise correction. ωB97M-V is the main method, and each molecule has the spin that is lowest in it. Open shells are unrestricted, and so is a singlet saddle, pair's complex or molecule with a partly filled d shell, where ωB97X-D3(BJ) finds that lower. Those states were tested for stability only in that functional, from which the others start. The d⁰ molecules of Cr, Ru and Os were tested too, unless a doubt says otherwise, but are taken as open shells only where all four functionals prefer that by 8 kJ/mol or more, since exact exchange favours it. Other singlet molecules are restricted and untested. r²SCAN has no exact exchange, and usually puts barriers too low. Spin–orbit coupling is left out, but for the levels of free O, OH and halogen atoms, which are from separate first-order PBE0 runs in our DFT code.", "thermal_terms": "Ideal gases at 1 bar, of rigid rotors with unscaled harmonic vibrations, each in one conformer. The entropy of modes under about 100 cm⁻¹ is damped by Grimme's formula. All the methods share these terms.", "rates": "Transition-state theory from the free reactants over each saddle, with Eckart's tunnelling. That is in series with their meeting, as hard spheres 5 Å across, and with the products' parting, by detailed balance with such a meeting (or for a single product, with its falling apart at kT/h). They're forward rates, in the limit of high pressure, with any complex in a steady state. An error of 10 kJ/mol changes one eightfold at 300 °C. The shared entropies' error can be tenfold too, and isn't in the spread."}, "known_errors": ["Against measurements on small molecules, ωB97M-V missed three of our five marks. Its reaction enthalpies are off by 7 kJ/mol on average (8%) in 27 cases with no transition metal, which passed, and by 20 (24%) in 14 with one, which missed. Its 16 rates of abstraction are off threefold on average, which passed. Its 12 other rates are off twentyfold, and their changes between like cases by 106%, which missed. The worst are its only two of transition metals: Ti(NMe2)4 with NH3 is ten million times too slow, for no known reason, and Fe(CO)4 with H2, which changes spin, 20,000 times too fast. Its 20 activation energies are off by 7 kJ/mol (42%), which missed. In that order CCSD(T), which lacks that Ti case, is off by 6%, 16%, elevenfold, eightfold and 21%. Four more cases have no calculated rate. Nearly all the rates are of silanes and germanes, and none is of Mo, W, Ru, Rh or Ir, nor of an exchange between centres, a silylation, an addition to an oxo or a transfer of O.", "In 47 random cases with a rate, most of them small, a separate search from other random starts gave one over ten times higher in 1 (2%), by 300,000 times, and over ten times lower in 2.", "DFT refines only the potential's lowest saddle for a stage, unless that fails. "], "molecules": {"TiF4": {"spin": "singlet", "reacting_bonds": ["Ti–F 1.74 Å, order 0.98"], "dipole_D": 0.0, "symmetry_number": 12}, "Al(N(CH3)2)3": {"spin": "singlet", "reacting_bonds": ["Al–N 1.78 Å, order 1.11"], "charges_e": ["Al +0.58"], "dipole_D": 0.0, "symmetry_number": 6}, "Ti(N(CH3)2)F3": {"spin": "singlet", "reacting_bonds": ["Ti–N 1.83 Å, order 1.12"], "dipole_D": 3.74, "symmetry_number": 1}, "Al(N(CH3)2)2F": {"spin": "singlet", "reacting_bonds": ["Al–F 1.66 Å, order 1.05"], "charges_e": ["Al +0.64"], "dipole_D": 2.02, "symmetry_number": 2}}, "reaction_enthalpy_at_298_K_kJ_mol": {"ωB97M-V": -31.0, "PW6B95-D3(BJ)": -37.0, "PBE0-D3(BJ)": -34.1, "r²SCAN-D4": -32.7, "range": "6.0 kJ/mol, 18% of their mean size", "signs": "agree"}, "of_which_zero_point_kJ_mol": -0.5, "reaction_entropy_at_298_K_J_mol_K": 42.8, "ωB97M-V_reaction_free_energy_at_1_bar_kJ_mol": {"100 °C": -46.8, "200 °C": -50.8, "300 °C": -54.8, "400 °C": -58.7}, "paths": [{"whole_spin": "singlet", "tries": 88, "path": "The lowest found. A lower one may exist.", "stages": [{"no_barrier": "On the potential the free reactants can fall together into an intermediate with both the old and the new bonds with no barrier. ωB97X-D3(BJ) single points at 23 places on that approach, from +4 to -184 kJ/mol over those molecules in their lowest spins, show none over 4 kJ/mol, though one between two of them wouldn't show, and that functional and basis tend to bind more than ωB97M-V does."}, {"no_barrier": "On the potential the free products can fall together into an intermediate with both the old and the new bonds with no barrier. ωB97X-D3(BJ) single points at 24 places on that approach, from +4 to -146 kJ/mol over those molecules in their lowest spins, show none over 4 kJ/mol, though one between two of them wouldn't show, and that functional and basis tend to bind more than ωB97M-V does."}], "lowest_complexes_found": [{"what": "the products' complex", "enthalpy_over_the_free_reactants_at_298_K_kJ_mol": {"ωB97M-V": -208.3, "PW6B95-D3(BJ)": -215.9, "PBE0-D3(BJ)": -205.7, "r²SCAN-D4": -212.1, "range": "10.2 kJ/mol, 5% of their mean size", "signs": "agree"}, "entropy_at_298_K_J_mol_K": -164.7, "parting": ["Ti–F 3.65 Å, order 0.00", "Al–N 3.43 Å, order 0.00"], "forming": ["Ti–N 1.83 Å, order 1.27", "Al–F 1.67 Å, order 1.04"], "other_bonds_between_the_two": ["Ti–N 2.08 Å, order 0.65", "F–Al 1.76 Å, order 0.69"], "charge_on_the_first_reactants_atoms_e": -0.42}, {"what": "an intermediate with both the old and the new bonds", "enthalpy_over_the_free_reactants_at_298_K_kJ_mol": {"ωB97M-V": -176.3, "PW6B95-D3(BJ)": -182.4, "PBE0-D3(BJ)": -168.8, "r²SCAN-D4": -173.4, "range": "13.6 kJ/mol, 8% of their mean size", "signs": "agree"}, "entropy_at_298_K_J_mol_K": -182.5, "parting": ["Ti–F 2.17 Å, order 0.32", "Al–N 1.88 Å, order 0.74"], "forming": ["Ti–N 2.23 Å, order 0.49", "Al–F 1.78 Å, order 0.72"], "other_bonds_between_the_two": ["Ti–N 2.25 Å, order 0.48"], "charge_on_the_first_reactants_atoms_e": -0.27}]}], "rates": {"no_saddle": "The methods enter only by the reaction's free energy, so their agreement says nothing of the rate's error.", "°C": [100, 200, 300, 400], "log10_rate_constant_cm3_per_molecule_and_s": {"hard spheres": [-9.6, -9.5, -9.5, -9.4]}, "ωB97M-V_log10_chance_per_collision": [0.0, 0.0, 0.0, 0.0], "ωB97M-V_limited_at_300_°C_by": "the reactants' meeting, so this is only a ceiling, and the need to line up can make the real rate far lower"}, "doubts": ["Some of these results are doubtful; see the notes after them."], "notes_on_the_results": {"doubts": ["At 100 °C and 1 bar a complex's free energy in ωB97M-V is 99 kJ/mol under both the free reactants' and the products'. So once collisions have cooled it the pair can be held there, and the products may come far more slowly than this rate, which counts only free reactants."]}, "run_times": ["search over shapes, conformers and spins, with the learned potential OrbMol-v2, 3 runs (5 to 20 atoms): 16 to 49 s each on 4 vCPUs (AMD EPYC, Intel Xeon).", "ωB97X-D3(BJ) relaxations and vibrations, and single points in four functionals, in PySCF, 3 runs (5 to 20 atoms): 105 to 729 s each on 8 vCPUs (AMD EPYC, Intel Xeon).", "search over shapes, conformers and spins, with the learned potential OrbMol-v2 (28 atoms): 123 s on 16 vCPUs (AMD EPYC).", "ωB97X-D3(BJ) relaxations and vibrations, and single points in four functionals, in PySCF (28 atoms): 1,302 s on 16 vCPUs (AMD EPYC).", "search for a reaction's path, with the learned potential OrbMol-v2 (33 atoms): 1,406 s on 16 vCPUs (AMD EPYC).", "ωB97X-D3(BJ) single points along a path, in PySCF, 2 runs (33 atoms): 970 to 1,743 s each on 32 vCPUs (AMD EPYC, Intel Xeon).", "ωB97X-D3(BJ) relaxation of a complex, its vibrations, and single points in four functionals, in PySCF, 2 runs (33 atoms): 4,135 to 5,445 s each on 32 vCPUs (AMD EPYC)."]}